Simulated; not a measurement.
{"series": "Adsorption of single atoms on α-cristobalite SiO₂(101) with 4.9 F per nm²", "what_changes": "the element", "about": "These values are gathered from the members' own records, and the series may have further members that aren't given here. A pair of members is compared in the methods that have both. The methods disagree on it if two put it in opposite orders, each by more than any stated margin, and it's otherwise too close to tell if one is within that margin. Signs are counted likewise. A percentage is null where the mean size is within the margin. Agreement between methods doesn't show that they're right.", "quantities": [{"quantity": "adsorption energy, in eV", "methods_and_checks": ["Plane-wave PAW DFT, with one adsorbate in a periodic slab's cell. A learned potential proposed the poses, r²SCAN+rVV10 relaxed the best, and the other functionals took its lowest structure, which they relaxed again on metals and left as it was elsewhere, so another form may be lower in them. Each value is for the lowest structure found in which the adsorbate stays whole, counted from the clean slab and the free adsorbate, and is negative for binding. A member that reacted in every start, or in effect in its lowest structure, is missing. Reactions weren't searched for and no barrier was calculated, so a member with no remark on a lower product may be only metastable too. Members can also differ in their cell, as each one's coverage shows, and unlike surfaces in their slab's thickness and in how fully they're ended."], "members": [{"member": "H", "note": "0.6 per nm²; no bond to the surface; its class is unchecked against measurements", "r²SCAN+rVV10": -0.08, "rev-vdW-DF2": -0.07, "RPBE-D3": -0.05, "HSE06-D3": -0.04, "ωB97M-V": 0.03}, {"member": "N", "note": "0.6 per nm²; N bonded to the surface's Si at 1.75 Å, with 1 Si–O bond of the slab opened, reaching below the outermost atoms; the search also met a lower product of a reaction, at -0.65 eV in r²SCAN+rVV10; its class is unchecked against measurements", "r²SCAN+rVV10": -0.2, "rev-vdW-DF2": -0.56, "RPBE-D3": -0.41, "HSE06-D3": -0.21, "ωB97M-V": -0.13}, {"member": "O", "note": "0.6 per nm²; O bonded to the surface's Si at 1.65 Å, with 1 Si–O bond of the slab opened, reaching below the outermost atoms; its class is unchecked against measurements", "r²SCAN+rVV10": -1.08, "rev-vdW-DF2": -1.44, "RPBE-D3": -1.08, "HSE06-D3": -0.84, "ωB97M-V": -0.96}, {"member": "F", "note": "0.6 per nm²; F bonded to the surface's Si at 1.57 Å, with 1 Si–O bond of the slab opened; its class is unchecked against measurements", "r²SCAN+rVV10": -1.02, "rev-vdW-DF2": -1.13, "RPBE-D3": -1.03, "HSE06-D3": -0.76, "ωB97M-V": -0.82}, {"member": "Cl", "note": "0.6 per nm²; no bond to the surface; its class is unchecked against measurements", "r²SCAN+rVV10": -0.23, "rev-vdW-DF2": -0.21, "RPBE-D3": -0.17, "HSE06-D3": -0.17, "ωB97M-V": -0.12}], "agreement": {"margin": 0.05, "all methods": {"on_each_member's_sign": {"agree": 4, "disagree": 0, "too_close_to_tell": 1}, "on_each_pair's_order": {"agree": 8, "disagree": 0, "too_close_to_tell": 2}}, "rev-vdW-DF2 against r²SCAN+rVV10": {"on_each_member's_sign": {"agree": 5, "disagree": 0}, "on_each_pair's_order": {"agree": 9, "disagree": 0, "too_close_to_tell": 1}, "mean_difference": -0.16, "mean_absolute_difference_as_percent_of_the_mean_size": 33.0, "mean_absolute_difference_in_changes_between_members_as_percent_of_their_mean_size": 40.1}, "RPBE-D3 against r²SCAN+rVV10": {"on_each_member's_sign": {"agree": 4, "disagree": 0, "too_close_to_tell": 1}, "on_each_pair's_order": {"agree": 8, "disagree": 0, "too_close_to_tell": 2}, "mean_difference": -0.026, "mean_absolute_difference_as_percent_of_the_mean_size": 11.9, "mean_absolute_difference_in_changes_between_members_as_percent_of_their_mean_size": 20.6}, "HSE06-D3 against r²SCAN+rVV10": {"on_each_member's_sign": {"agree": 4, "disagree": 0, "too_close_to_tell": 1}, "on_each_pair's_order": {"agree": 9, "disagree": 0, "too_close_to_tell": 1}, "mean_difference": 0.118, "mean_absolute_difference_as_percent_of_the_mean_size": 23.4, "mean_absolute_difference_in_changes_between_members_as_percent_of_their_mean_size": 26.2}, "ωB97M-V against r²SCAN+rVV10": {"on_each_member's_sign": {"agree": 4, "disagree": 0, "too_close_to_tell": 1}, "on_each_pair's_order": {"agree": 9, "disagree": 0, "too_close_to_tell": 1}, "mean_difference": 0.122, "mean_absolute_difference_as_percent_of_the_mean_size": 23.4, "mean_absolute_difference_in_changes_between_members_as_percent_of_their_mean_size": 9.6}}}]}